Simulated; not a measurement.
{"formula": "Fr2TeBr4Cl2", "space_group": "I4/mmm", "property": "orbital make-up of the electronic states", "method": {"name": "r²SCAN+rVV10, with Löwdin's projections of the states", "program": "our DFT code", "known_error": "In our tests on 61 crystals, our DFT code and VASP agreed within 0.05 eV on a centre and 1 point on a share nine times in ten, but another choice of orbitals often changes a share by 10 to 60% of itself, and typically moves a centre by 0.1 eV, or by 0.3 for an early metal's d and 0.7 for a metal's p."}, "notes": ["Our DFT code projects the states on free atoms' orbitals, made orthogonal by Löwdin's method, and our own script averages over energy, so counts and shares are approximate.", "A shell's centre is the mean energy of the middle 80% of its filled states, over all its element's atoms, and its marks are the means around their 10% and 90% points. Its count includes its share of the bonds, so a formally empty shell has one too.", "Energies are from the valence-band top, and states are counted down to −17 eV. A shell may have gaps between its marks, so its centre is a mean and needn't be a level. Weight in a distant band can pull a mark far out, and the centre too.", "The shares of the highest filled and the lowest empty state are means over any states that are degenerate with them. Those within 0.3 eV can differ, since a flatter band nearby can outweigh that state.", "The rest of the states lies in shells that aren't named, such as most elements' outer s, or in no orbital, as between the atoms. Most metals' empty p shells aren't projected on, so their neighbours' counts and shares take in part of that weight.", "These states are calculated without spin–orbit coupling, which would split Br 4p and Te 5p.", "The remaining notes are on the crystal's structure and ground state.", "Nearly all the compounds of Fr from which the hull is built are copies of like elements' compounds, so a missing competing phase is likelier than usual.", "The gap of a halide in r²SCAN+rVV10 is typically 25 to 35% too narrow, by our tests."], "values": {"filled_shells": {"Te 5s": {"electrons_per_atom": 2.0, "centre_eV": -10.82, "lower_mark_eV": -15.5, "upper_mark_eV": -1.4}, "Te 5p": {"electrons_per_atom": 2.8, "centre_eV": null, "lower_mark_eV": null, "upper_mark_eV": -4.3}, "Br 4p": {"electrons_per_atom": 5.4, "centre_eV": -1.66, "lower_mark_eV": -3.9, "upper_mark_eV": -0.8}, "Cl 3p": {"electrons_per_atom": 5.5, "centre_eV": -2.2, "lower_mark_eV": -4.4, "upper_mark_eV": -1.1}}, "shares_within_0.3_eV_of_the_valence_band_top_percent": {"Br 4p": 65, "Cl 3p": 19, "Te 5s": 15, "the rest": 1}, "shares_within_0.3_eV_of_the_conduction_band_bottom_percent": {"Te 5p": 52, "Br 4p": 34, "Cl 3p": 6, "the rest": 8}, "shares_of_the_highest_filled_state_percent": {"Br 4p": 70, "Cl 3p": 15, "Te 5s": 15, "the rest": 1}, "shares_of_the_lowest_empty_state_percent": {"Te 5p": 53, "Br 4p": 31, "Cl 3p": 7, "the rest": 9}}, "structure": {"cell": {"a": 7.633, "c": 10.901}, "sites": [["Fr", "4d", 0, 0.5, 0.25], ["Te", "2a", 0, 0, 0], ["Br", "8h", 0.2518, 0.2518, 0], ["Cl", "4e", 0, 0, 0.2349]], "relaxed_in": "r²SCAN+rVV10", "starting_structure": "a guess, made by putting other elements into another crystal's structure, with its cell estimated from like compounds, by learned potentials and a fit to DFT's volumes"}, "ground_state": {"method": "r²SCAN+rVV10", "program": "our DFT code", "energy_above_hull_meV_per_atom": 3, "magnetic_order": "none"}, "notes_on_the_results": {"notes": ["Part of Te 5p lies far down, among the s bands, which pull its lower mark down to −13.0 eV, and can pull its centre too, which comes out at −5.24 eV, so neither is given as a value."]}, "run_times": {"this_property": ["Our DFT code, r²SCAN+rVV10 single point with density of states (9 atoms, 5×5×5 k-mesh, 10×10×10 k-mesh for the density of states): 36 s on 16 vCPUs (Intel Xeon)."]}}